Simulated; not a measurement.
{"material": "amorphous Si₄₉Y₂₉Sc₂₂ oxide", "family": "silicate, aluminate and oxynitride glasses", "design": {"Al": 0, "Mg": 0, "Sr": 0, "La": 0, "Y": 29, "Sc": 22, "Ta": 0, "Ti": 0, "nitrogen": 0}, "nominal_atomic_percent": {"Si": 17.85, "Y": 10.56, "Sc": 8.02, "O": 63.57}, "method": "One small cell of this glass, which a learned potential quenched from the melt. r²SCAN in the DFT code relaxed the atoms without spin, in a cell whose volume the potential had set, and HSE06 was run on the result. A gap lies between a cell's highest filled and lowest empty levels at Γ, so tail and defect states count. The formation energy is from the elements' crystals and O₂ and N₂ molecules, with no correction. The quench is many orders of magnitude faster than any real melt's, and the glass has no hydrogen or pores, so a deposited film may be denser or lighter. This composition may crystallise or unmix when it is really melted.", "check_against_measurements": "None of these values has been checked against measurements.", "atoms_in_the_cell": {"O": 49, "Sc": 6, "Si": 14, "Y": 8}, "shows_crystalline_order": false, "formation_energy_ev_per_atom": -3.334, "r2scan_gap_ev": 4.987, "hse06_gap_ev": 6.07, "relaxation": {"converged": true, "steps": 8, "energy_change_ev": -0.113, "largest_force_left_ev_per_angstrom": 0.036}, "structure_from_the_learned_potential": {"cubic_cell_side_angstrom": 10.076, "positions_angstrom": {"O": [[6.609, 1.192, 3.623], [3.198, 8.406, 1.348], [0.218, 6.722, 9.358], [9.263, 10.027, 3.081], [5.34, 3.903, 0.17], [8.564, 3.508, 5.09], [4.863, 2.318, 6.129], [0.537, 5.262, 4.777], [5.469, 9.814, 6.559], [7.322, 6.216, 9.291], [7.229, 1.7, 6.675], [4.858, 6.988, 7.288], [9.118, 1.806, 0.935], [1.716, 0.341, 2.332], [4.898, 7.784, 4.586], [9.576, 7.148, 6.752], [9.822, 9.69, 6.989], [2.688, 5.99, 10.049], [0.115, 6.956, 1.897], [2.536, 3.891, 5.667], [2.828, 6.494, 5.566], [7.64, 8.573, 8.102], [8.212, 5.758, 3.837], [6.845, 8.657, 2.862], [0.766, 9.09, 0.338], [9.797, 3.817, 2.732], [7.867, 8.736, 5.455], [5.775, 8.308, 9.99], [2.296, 3.071, 0.447], [2.679, 5.182, 3.236], [1.457, 5.067, 7.833], [5.148, 1.2, 8.563], [5.225, 5.242, 5.356], [2.769, 0.459, 9.878], [7.398, 3.6, 1.732], [0.902, 8.668, 4.323], [1.003, 1.249, 4.707], [5.749, 5.746, 1.944], [6.956, 4.451, 7.406], [3.934, 4.161, 8.044], [4.079, 0.92, 3.903], [5.115, 3.308, 2.873], [9.598, 2.866, 7.942], [2.281, 7.709, 8.07], [9.65, 4.235, 0.221], [5.256, 1.181, 1.403], [2.79, 9.78, 6.538], [8.398, 8.321, 0.465], [2.127, 2.323, 7.567]], "Sc": [[6.105, 9.456, 4.687], [4.104, 2.236, 9.979], [2.98, 1.427, 5.595], [5.54, 5.26, 8.506], [1.396, 8.406, 6.321], [6.444, 3.703, 5.671]], "Si": [[5.735, 1.272, 7.052], [5.161, 1.663, 2.972], [2.176, 5.214, 4.738], [4.535, 6.64, 5.709], [8.932, 3.363, 1.374], [0.727, 0.07, 3.603], [9.257, 4.597, 4.117], [7.206, 7.804, 9.468], [2.543, 3.871, 7.332], [1.787, 6.395, 8.814], [5.877, 4.199, 1.683], [8.68, 8.503, 6.857], [2.203, 9.589, 1.017], [9.96, 7.752, 0.536]], "Y": [[7.564, 0.34, 1.731], [9.347, 1.718, 6.223], [8.983, 4.975, 8.181], [0.807, 1.944, 9.447], [4.149, 9.05, 8.273], [1.583, 4.9, 1.455], [8.884, 7.759, 3.645], [4.992, 7.627, 2.192]]}}, "structure_relaxed_by_dft": {"cubic_cell_side_angstrom": 10.076, "positions_angstrom": {"O": [[6.508, 1.13, 3.664], [3.224, 8.466, 1.449], [0.231, 6.713, 9.364], [9.23, 10.07, 3.111], [5.325, 3.851, 0.181], [8.527, 3.49, 5.057], [4.85, 2.333, 6.159], [0.529, 5.251, 4.74], [5.437, 9.819, 6.553], [7.338, 6.215, 9.263], [7.208, 1.688, 6.691], [4.876, 7.008, 7.261], [9.135, 1.782, 0.918], [1.662, 0.386, 2.311], [4.9, 7.773, 4.578], [9.535, 7.096, 6.758], [9.835, 9.658, 6.981], [2.705, 6.036, 10.058], [0.132, 6.927, 1.904], [2.506, 3.882, 5.691], [2.82, 6.489, 5.542], [7.644, 8.581, 8.106], [8.207, 5.743, 3.818], [6.868, 8.644, 2.866], [0.796, 9.054, 0.351], [9.804, 3.807, 2.71], [7.895, 8.72, 5.468], [5.794, 8.308, 9.997], [2.312, 3.076, 0.426], [2.697, 5.101, 3.244], [1.466, 5.072, 7.861], [5.136, 1.165, 8.574], [5.207, 5.224, 5.329], [2.763, 0.452, 9.891], [7.422, 3.564, 1.687], [0.876, 8.703, 4.317], [0.978, 1.261, 4.728], [5.804, 5.731, 1.899], [6.959, 4.453, 7.399], [3.95, 4.267, 8.011], [3.922, 1.089, 3.899], [5.182, 3.334, 2.903], [9.647, 2.884, 7.876], [2.274, 7.721, 8.04], [9.708, 4.191, 0.192], [5.208, 1.196, 1.445], [2.763, 9.824, 6.552], [8.417, 8.302, 0.48], [2.207, 2.342, 7.628]], "Sc": [[6.159, 9.384, 4.724], [4.096, 2.202, 9.992], [2.932, 1.495, 5.609], [5.564, 5.263, 8.516], [1.414, 8.439, 6.295], [6.409, 3.703, 5.663]], "Si": [[5.707, 1.269, 7.059], [5.099, 1.695, 3.005], [2.171, 5.19, 4.73], [4.532, 6.626, 5.696], [8.964, 3.34, 1.344], [0.706, 0.106, 3.601], [9.242, 4.579, 4.092], [7.233, 7.805, 9.476], [2.563, 3.895, 7.353], [1.803, 6.411, 8.817], [5.903, 4.179, 1.67], [8.696, 8.473, 6.875], [2.207, 9.594, 1.043], [9.975, 7.728, 0.547]], "Y": [[7.529, 0.383, 1.782], [9.297, 1.698, 6.191], [9.02, 4.993, 8.141], [0.824, 1.959, 9.438], [4.154, 9.04, 8.257], [1.594, 4.9, 1.44], [8.896, 7.742, 3.631], [5.021, 7.603, 2.19]]}}, "run_times": ["a learned potential's quench at 7 K/ps in LAMMPS, 4 melts to a run, 4 runs (398 atoms): 3,616 to 4,483 s each on 4 vCPUs (AMD EPYC).", "a learned potential's quench of 6 small cells in LAMMPS (77 atoms): 231 s on 4 vCPUs (AMD EPYC).", "r²SCAN relaxation, 6 runs (77 to 82 atoms): 24 to 97 s each on 16 vCPUs (AMD EPYC, Intel Xeon).", "r²SCAN single point, 6 runs (77 to 82 atoms): 14 to 30 s each on 16 vCPUs (AMD EPYC, Intel Xeon).", "HSE06 single point, 6 runs (77 to 82 atoms): 11 to 49 s each on 16 vCPUs (AMD EPYC, Intel Xeon)."]}